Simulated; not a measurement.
{"material": "P6₃/mmc Ti₃AlC₂(0001) on P4/nmm SrTiN₂(001)", "family": "metals on semiconductors and insulators", "design": {"substrate": "SrTiN2", "film": "Ti3AlC2", "fit": 1}, "method": "One abrupt interface between two stoichiometric slabs in vacuum, at 0 K, with the film strained to the substrate. Indices are on the axes of each space group's standard setting. Each crystal was relaxed beforehand in r²SCAN+rVV10 in VASP. The learned potential PET-MAD ranked its faces and endings, and with D3 chose the arrangement, and but for magnetic metals and some other magnets set the film's thinning and inner displacements and each slab's far face, which DFT holds as they are. r²SCAN+rVV10 in our DFT code (PAW, 480 eV, dipole correction) relaxed up to 6 Å on each side of the interface, and the same atoms of each slab alone, for up to three pairs of endings. The values are those of the pair with the highest work of separation less the cost of its two cuts, which is the potential's less what the bare slabs gain in DFT. Band edges are those of the unstrained bulk crystals in HSE06, plus any spin–orbit shift from r²SCAN in VASP, lined up by the atoms' potentials in each slab's middle, and followed to the interface along any field there.", "check_against_measurements": {"summary": "The barriers were compared with published measurements on 249 pairs, whatever face was measured and with a pair's two barriers related by its measured gap, and were 0.45 eV off for electrons and 0.53 for holes (root mean square), with the largest misses on wide gaps. Their differences between two substrates under one metal beat predicting none, though for electrons only narrowly without the gaps of over 5 eV, but those between two metals on one substrate didn't: they were 0.44 eV off against 0.38, though 70% of those measured at 0.2 eV or more had the right sign. The works were compared with those of 62 pairs, mostly from liquid drops on ceramics or glass and then raised by 28% (the median by which the solid metals' calculated surface energies exceed their liquids' measured surface tensions), and were 0.76 J/m² too high on average, most of all on nitrides, SiC and diamond, and their differences were worse than predicting none (1.04 against 0.54 J/m²). The dipole is unchecked. Where two metals' barriers were calculated to differ by 0.65 eV or more, the measured difference was typically a third of that, so a ranking of metals is the calculation's, and may not hold in real contacts. The 25 electron barriers that were calculated at 0.6 eV or less, with 1.5 eV or more for holes, were 0.5 eV too low on average. About a fifth of the library was added after this comparison: most of its magnets, ordered alloys and semimetals, every crystal of over 24 atoms, and those with Pr, Nd or a noble gas. Eleven electron barriers with those metals, seven of them Cr's, were then 0.77 eV off, or 0.43 without Cr on BN, which was 2.2 eV too low. Three more were stopped unfinished.", "properties": {"electron barrier": {"bar": "missed, with an error in a change of substrate of 0.63 eV, against a bar of 0.40 and 1.31 for predicting no change", "least_change_taken_as_resolved": "0.65 eV"}, "hole barrier": {"bar": "missed, with an error in a change of substrate of 0.80 eV, against a bar of 0.40 and 1.71 for predicting no change", "least_change_taken_as_resolved": "0.8 eV"}}, "failed": {"a barrier's change between two metals on one substrate": "an error of 0.44 eV, against a bar of 0.40 and 0.38 for predicting no change", "work of separation": "an error in a change of 1.04 J/m², against a bar of 0.45 and 0.54 for predicting no change"}}, "known_limit": "Against measurements of liquid metals on crystals with a gap, this method's works of separation did worse than predicting no change. They are those of ideal, clean faces, and can be many times the measured ones, above all on diamond, SiC and nitrides.", "warnings": ["Nothing tests how far the two crystals would react in time, or whether this interface could be grown. Other faces, endings or oxygen contents can give very different values."], "caution": "Some of these results are doubtful; see the notes after them.", "substrate": {"formula": "SrTiN2", "space_group": "P4/nmm", "lattice_lengths_A": [3.877, 3.877, 7.692], "face": "(001)", "cells_in_the_ending": 1, "outer_planes_before_relaxing": "SrN, Ti at 1.9 Å, N₂ at 2.6 Å", "on_the_relaxed_bare_face": "each element's outermost atom lies at a depth of 0.0 Å for Sr, 0.1 Å for N and 1.9 Å for Ti", "hse06_gap_eV": 1.92, "r2scan_rvv10_gap_without_spin_orbit_coupling_eV": 1.15, "spin_orbit_coupling_included": true, "bare_ionisation_energy_eV": 3.2, "bare_electron_affinity_eV": 1.29}, "film": {"formula": "Ti3AlC2", "space_group": "P6_3/mmc", "lattice_lengths_A": [3.067, 3.067, 18.604], "face": "(0001)", "cells_in_the_ending": 1, "outer_planes_before_relaxing": "Ti, C at 1.1 Å, Ti at 2.4 Å", "on_the_relaxed_bare_face": "each element's outermost atom lies at a depth of 0.0 Å for Ti, 1.0 Å for C and 6.9 Å for Al", "note": "The lattice lengths are the unstrained crystal's, and the bare levels the strained film's.", "bare_work_function_eV": 4.76}, "fit": "9 cells of Ti₃AlC₂(0001) on 5 of SrTiN₂(001), with [1-100] along [110], in 75.2 Å² and 228 atoms; the film is strained by +3.2% and −0.7% in the plane and −0.6% along its normal", "values": {"electron_barrier_eV": -0.12, "hole_barrier_eV": 2.04, "work_of_separation_J_per_m2": 1.01, "shortest_distance_across_A": 2.1, "interface_dipole_eV": 3.6}, "standard_errors": {"electron_barrier_eV": 0.2, "hole_barrier_eV": 0.2, "interface_dipole_eV": 0.2}, "definitions": {"electron_barrier_eV": "The substrate's conduction edge less the Fermi level.", "hole_barrier_eV": "The Fermi level less the substrate's valence edge.", "work_of_separation_J_per_m2": "The energy to part the interface into two relaxed slabs, with the film still strained.", "shortest_distance_across_A": "The shortest distance between an atom of the substrate and one of the film.", "interface_dipole_eV": "How far joining raises the film's levels against the substrate's, from where a common vacuum level puts them.", "standard_errors": "Rough allowances for tied endings, a field in a slab, charge in r²SCAN's bands or a semimetal's gap on the k-mesh. They aren't statistical, and leave out the method's own error."}, "search": ["the learned potential PET-MAD, with D3's dispersion, relaxed 32 placings of 2 pairs of endings, and has a work of separation of 1.43 J/m² for this one", "SrTiN₂ ends, before relaxing and in one cell of its face, in SrN, Ti at 1.9 Å, N₂ at 2.6 Å", "Ti₃AlC₂ ends, before relaxing and in one cell of its face, in Ti, C at 1.1 Å, Ti at 2.4 Å"], "other_endings": ["in the same DFT with Ti₃AlC₂ ending in Al, Ti at 2.3 Å, which ranks 0.48 J/m² behind: electron barrier 1.52 eV, hole barrier 0.40 eV, dipole +1.60 eV and work of separation 0.53 J/m², with a bare work function of 4.41 eV for Ti₃AlC₂ and Al–Sr nearest across (its joined cell's furthest atom, of Al, moved 0.08 Å; less sure, for charge in r²SCAN's own bands)"], "bonding": "shortest distance across 2.10 Å (Ti–N, the film's atom first); contacts within 1.17 times their covalent radii and 0.7 Å of both atoms' shortest: Ti–N 6.7 per nm² at 2.10–2.39 Å, Ti–Sr 8.0 per nm² at 2.60–3.01 Å", "structure": {"cell_A": [[3.877, 3.877, 0.0], [-11.631, 7.754, 0.0], [0.0, 0.0, 53.76]], "symbols": "Sr N Ti N N Ti N Sr Sr N Ti N N Ti N Sr Sr N Ti N N Ti N Sr Sr N Ti N N Ti N Sr Sr N Ti N N Ti N Sr Sr N Ti N N Ti N Sr Sr N Ti N N Ti N Sr Sr N Ti N N Ti N Sr Sr N Ti N N Ti N Sr Sr N Ti N N Ti N Sr Sr N Ti N N Ti N Sr Sr N Ti N N Ti N Sr Sr N Ti N N Ti N Sr Sr N Ti N N Ti N Sr Sr N Ti N N Ti N Sr Al Ti C Ti C Ti Al Ti C Ti C Ti Al Ti C Ti C Ti Al Ti C Ti C Ti Al Ti C Ti C Ti Al Ti C Ti C Ti Al Ti C Ti C Ti Al Ti C Ti C Ti Al Ti C Ti C Ti Al Ti C Ti C Ti Al Ti C Ti C Ti Al Ti C Ti C Ti Al Ti C Ti C Ti Al Ti C Ti C Ti Al Ti C Ti C Ti Al Ti C Ti C Ti Al Ti C Ti C Ti Al Ti C Ti C Ti", "substrate_atoms": 120, "positions_from_the_learned_potential_A": [[-7.75, 9.7, 7.4], [-5.81, 7.75, 7.56], [-5.81, 7.76, 9.38], [-7.76, 7.76, 10.04], [-5.82, 9.7, 10.04], [-7.75, 9.69, 10.69], [-7.75, 9.69, 12.52], [-5.82, 7.75, 12.63], [-7.75, 9.69, 15.12], [-5.82, 7.75, 15.23], [-5.82, 7.75, 17.05], [-7.75, 7.75, 17.72], [-5.82, 9.69, 17.72], [-7.75, 9.69, 18.39], [-7.75, 9.69, 20.21], [-5.82, 7.75, 20.32], [-7.75, 9.69, 22.81], [-5.82, 7.75, 22.92], [-5.81, 7.75, 24.72], [-7.76, 7.76, 25.36], [-5.82, 9.69, 25.37], [-7.74, 9.68, 26.06], [-7.65, 9.58, 27.93], [-5.82, 7.76, 27.69], [-3.87, 5.82, 7.4], [-1.93, 3.88, 7.56], [-1.94, 3.88, 9.38], [-3.88, 3.88, 10.04], [-1.94, 5.82, 10.04], [-3.88, 5.82, 10.69], [-3.88, 5.82, 12.52], [-1.94, 3.88, 12.63], [-3.88, 5.82, 15.12], [-1.94, 3.88, 15.23], [-1.94, 3.88, 17.05], [-3.88, 3.88, 17.72], [-1.94, 5.82, 17.72], [-3.88, 5.82, 18.39], [-3.88, 5.82, 20.21], [-1.94, 3.88, 20.32], [-3.88, 5.82, 22.81], [-1.94, 3.88, 22.92], [-1.94, 3.88, 24.72], [-3.88, 3.88, 25.44], [-1.94, 5.81, 25.43], [-3.86, 5.81, 26.14], [-3.78, 5.75, 28.06], [-1.94, 3.87, 27.69], [-7.75, 5.82, 7.4], [-5.81, 3.88, 7.56], [-5.81, 3.88, 9.38], [-3.88, 7.76, 10.04], [-5.82, 5.82, 10.04], [-7.75, 5.82, 10.69], [-7.75, 5.82, 12.52], [-1.94, 7.75, 12.63], [-7.75, 5.82, 15.12], [-1.94, 7.75, 15.23], [-1.94, 7.75, 17.05], [-3.88, 7.75, 17.72], [-5.82, 5.82, 17.72], [-7.75, 5.82, 18.39], [-7.75, 5.82, 20.21], [-1.94, 7.75, 20.32], [-7.75, 5.82, 22.81], [-1.94, 7.75, 22.92], [-5.81, 3.88, 24.75], [-3.88, 7.75, 25.53], [-5.81, 5.82, 25.55], [-7.77, 5.84, 26.07], [-7.88, 5.93, 27.94], [-5.85, 3.93, 27.79], [0.01, 1.94, 7.4], [-9.69, 7.75, 7.56], [-9.69, 7.76, 9.38], [-0.0, 0.0, 10.04], [1.93, 1.94, 10.04], [-0.0, 1.94, 10.69], [-0.0, 1.94, 12.52], [-9.69, 7.75, 12.63], [-0.0, 1.94, 15.12], [-9.69, 7.75, 15.23], [-9.69, 7.75, 17.05], [0.0, 0.0, 17.72], [1.94, 1.94, 17.72], [-0.0, 1.94, 18.39], [-0.0, 1.94, 20.21], [-9.69, 7.75, 20.32], [-0.0, 1.94, 22.81], [-9.69, 7.75, 22.92], [-9.7, 7.76, 24.72], [-0.0, 0.02, 25.55], [1.93, 1.95, 25.51], [0.01, 1.96, 26.16], [-0.0, 2.01, 28.11], [-9.69, 7.75, 27.68], [0.01, 5.82, 7.4], [1.94, 3.88, 7.56], [1.94, 3.88, 9.38], [-0.0, 3.88, 10.04], [-1.94, 1.94, 10.04], [-0.0, 5.82, 10.69], [0.0, 5.82, 12.52], [1.94, 3.88, 12.63], [0.0, 5.82, 15.12], [1.94, 3.88, 15.23], [1.94, 3.88, 17.05], [-0.0, 3.88, 17.72], [-1.94, 1.94, 17.72], [0.0, 5.82, 18.39], [0.0, 5.82, 20.21], [1.94, 3.88, 20.32], [0.0, 5.82, 22.81], [1.94, 3.88, 22.92], [1.94, 3.89, 24.75], [0.0, 3.88, 25.46], [-1.93, 1.94, 25.5], [-0.0, 5.82, 26.08], [-0.02, 5.84, 27.95], [1.98, 3.87, 27.8], [-4.36, 3.7, 46.36], [-3.09, 4.97, 44.13], [-4.82, 5.4, 43.06], [-4.39, 3.68, 41.78], [-3.09, 4.97, 40.5], [-4.82, 5.4, 39.43], [-4.39, 3.67, 37.16], [-4.82, 5.4, 34.88], [-3.08, 4.96, 33.83], [-4.35, 3.65, 32.55], [-4.78, 5.4, 31.38], [-3.19, 5.09, 30.17], [-6.51, 5.85, 46.36], [-5.25, 7.13, 44.13], [-6.97, 7.55, 43.06], [-6.54, 5.83, 41.78], [-5.25, 7.12, 40.5], [-6.97, 7.55, 39.43], [-6.54, 5.82, 37.16], [-6.97, 7.55, 34.88], [-5.25, 7.14, 33.84], [-6.56, 5.87, 32.58], [-6.97, 7.57, 31.12], [-5.16, 7.07, 30.36], [-3.5, 6.71, 46.36], [-6.11, 4.11, 44.13], [-3.96, 8.41, 43.06], [-3.52, 6.69, 41.78], [-6.11, 4.11, 40.5], [-3.96, 8.41, 39.43], [-3.53, 6.69, 37.16], [-3.96, 8.41, 34.88], [-6.1, 4.11, 33.84], [-3.51, 6.68, 32.6], [-3.97, 8.44, 31.32], [-6.09, 4.13, 30.49], [-8.66, 8.0, 46.36], [-7.4, 9.28, 44.13], [-9.12, 9.71, 43.06], [-8.69, 7.99, 41.78], [-7.4, 9.28, 40.5], [-9.13, 9.71, 39.43], [-8.7, 7.98, 37.16], [-9.13, 9.71, 34.88], [-7.4, 9.27, 33.82], [-8.68, 7.97, 32.49], [-9.11, 9.69, 31.29], [-7.47, 9.37, 30.06], [-5.65, 8.87, 46.36], [-8.26, 6.26, 44.13], [-9.99, 6.69, 43.06], [-5.68, 8.85, 41.78], [-8.26, 6.26, 40.5], [-9.99, 6.69, 39.43], [-5.68, 8.84, 37.16], [-9.99, 6.69, 34.88], [-8.27, 6.27, 33.82], [-5.7, 8.87, 32.5], [-9.97, 6.7, 31.09], [-8.16, 6.18, 30.07], [0.81, 2.4, 46.36], [2.08, 3.68, 44.13], [0.35, 4.11, 43.06], [0.78, 2.39, 41.78], [2.08, 3.68, 40.5], [0.35, 4.11, 39.43], [0.78, 2.38, 37.16], [0.35, 4.11, 34.88], [2.08, 3.69, 33.84], [0.78, 2.39, 32.6], [0.32, 4.12, 31.26], [2.09, 3.7, 30.49], [-7.8, 11.02, 46.36], [-10.41, 8.42, 44.13], [-0.51, 1.09, 43.06], [-7.83, 11.0, 41.78], [-10.41, 8.42, 40.5], [-0.51, 1.09, 39.43], [-7.84, 10.99, 37.16], [-0.51, 1.09, 34.88], [-10.4, 8.41, 33.83], [-7.8, 10.98, 32.57], [-0.51, 1.12, 31.39], [-10.5, 8.52, 30.31], [-1.34, 4.56, 46.36], [-0.08, 5.83, 44.13], [-1.8, 6.26, 43.06], [-1.37, 4.54, 41.78], [-0.08, 5.83, 40.5], [-1.8, 6.26, 39.43], [-1.37, 4.53, 37.16], [-1.8, 6.26, 34.88], [-0.08, 5.83, 33.82], [-1.38, 4.53, 32.5], [-1.78, 6.22, 31.24], [-0.06, 5.83, 30.06], [-2.2, 1.54, 46.36], [-0.94, 2.82, 44.13], [-2.66, 3.25, 43.06], [-2.23, 1.52, 41.78], [-0.94, 2.82, 40.5], [-2.66, 3.24, 39.43], [-2.24, 1.52, 37.16], [-2.66, 3.24, 34.88], [-0.94, 2.82, 33.83], [-2.26, 1.56, 32.56], [-2.65, 3.26, 31.08], [-0.82, 2.72, 30.2]], "relaxed_positions_A": [[-7.75, 9.7, 7.4], [-5.81, 7.75, 7.56], [-5.81, 7.76, 9.38], [-7.76, 7.76, 10.04], [-5.82, 9.7, 10.04], [-7.75, 9.69, 10.69], [-7.75, 9.69, 12.52], [-5.82, 7.75, 12.63], [-7.75, 9.69, 15.12], [-5.82, 7.75, 15.23], [-5.82, 7.75, 17.05], [-7.75, 7.75, 17.72], [-5.82, 9.69, 17.72], [-7.75, 9.69, 18.39], [-7.75, 9.69, 20.21], [-5.82, 7.75, 20.32], [-7.75, 9.69, 22.81], [-5.82, 7.75, 22.92], [-5.82, 7.75, 24.73], [-7.76, 7.75, 25.38], [-5.82, 9.69, 25.38], [-7.75, 9.69, 26.06], [-7.66, 9.58, 27.93], [-5.84, 7.76, 27.72], [-3.87, 5.82, 7.4], [-1.93, 3.88, 7.56], [-1.94, 3.88, 9.38], [-3.88, 3.88, 10.04], [-1.94, 5.82, 10.04], [-3.88, 5.82, 10.69], [-3.88, 5.82, 12.52], [-1.94, 3.88, 12.63], [-3.88, 5.82, 15.12], [-1.94, 3.88, 15.23], [-1.94, 3.88, 17.05], [-3.88, 3.88, 17.72], [-1.94, 5.82, 17.72], [-3.88, 5.82, 18.39], [-3.88, 5.82, 20.21], [-1.94, 3.88, 20.32], [-3.88, 5.82, 22.81], [-1.94, 3.88, 22.92], [-1.94, 3.88, 24.73], [-3.88, 3.89, 25.43], [-1.94, 5.82, 25.43], [-3.86, 5.82, 26.13], [-3.78, 5.77, 28.05], [-1.94, 3.88, 27.7], [-7.75, 5.82, 7.4], [-5.81, 3.88, 7.56], [-5.81, 3.88, 9.38], [-3.88, 7.76, 10.04], [-5.82, 5.82, 10.04], [-7.75, 5.82, 10.69], [-7.75, 5.82, 12.52], [-1.94, 7.75, 12.63], [-7.75, 5.82, 15.12], [-1.94, 7.75, 15.23], [-1.94, 7.75, 17.05], [-3.88, 7.75, 17.72], [-5.82, 5.82, 17.72], [-7.75, 5.82, 18.39], [-7.75, 5.82, 20.21], [-1.94, 7.75, 20.32], [-7.75, 5.82, 22.81], [-1.94, 7.75, 22.92], [-5.81, 3.88, 24.75], [-3.88, 7.75, 25.46], [-5.81, 5.81, 25.48], [-7.77, 5.83, 26.06], [-7.88, 5.93, 27.94], [-5.8, 3.92, 27.82], [0.01, 1.94, 7.4], [-9.69, 7.75, 7.56], [-9.69, 7.76, 9.38], [-0.0, 0.0, 10.04], [1.93, 1.94, 10.04], [-0.0, 1.94, 10.69], [0.0, 1.94, 12.52], [-9.69, 7.75, 12.63], [0.0, 1.94, 15.12], [-9.69, 7.75, 15.23], [-9.69, 7.75, 17.05], [0.0, 0.0, 17.72], [1.94, 1.94, 17.72], [0.0, 1.94, 18.39], [0.0, 1.94, 20.21], [-9.69, 7.75, 20.32], [0.0, 1.94, 22.81], [-9.69, 7.75, 22.92], [-9.7, 7.76, 24.73], [-0.0, 0.01, 25.48], [1.93, 1.94, 25.45], [0.01, 1.96, 26.13], [-0.02, 2.02, 28.06], [-9.7, 7.74, 27.71], [0.01, 5.82, 7.4], [1.94, 3.88, 7.56], [1.94, 3.88, 9.38], [-0.0, 3.88, 10.04], [-1.94, 1.94, 10.04], [-0.0, 5.82, 10.69], [0.0, 5.82, 12.52], [1.94, 3.88, 12.63], [0.0, 5.82, 15.12], [1.94, 3.88, 15.23], [1.94, 3.88, 17.05], [0.0, 3.88, 17.72], [-1.94, 1.94, 17.72], [0.0, 5.82, 18.39], [0.0, 5.82, 20.21], [1.94, 3.88, 20.32], [0.0, 5.82, 22.81], [1.94, 3.88, 22.92], [1.94, 3.88, 24.75], [-0.0, 3.88, 25.43], [-1.93, 1.95, 25.44], [0.0, 5.82, 26.07], [-0.02, 5.83, 27.94], [1.98, 3.91, 27.83], [-4.35, 3.69, 46.36], [-3.08, 4.97, 44.13], [-4.81, 5.39, 43.06], [-4.37, 3.67, 41.78], [-3.08, 4.96, 40.5], [-4.81, 5.39, 39.44], [-4.38, 3.66, 37.16], [-4.81, 5.39, 34.89], [-3.07, 4.96, 33.82], [-4.34, 3.65, 32.55], [-4.79, 5.39, 31.35], [-3.18, 5.06, 30.17], [-6.5, 5.84, 46.36], [-5.23, 7.12, 44.13], [-6.96, 7.55, 43.06], [-6.53, 5.83, 41.78], [-5.23, 7.12, 40.5], [-6.96, 7.55, 39.44], [-6.53, 5.82, 37.16], [-6.96, 7.55, 34.89], [-5.23, 7.13, 33.83], [-6.54, 5.84, 32.59], [-6.96, 7.56, 31.11], [-5.16, 7.06, 30.33], [-3.48, 6.71, 46.36], [-6.1, 4.1, 44.13], [-3.94, 8.41, 43.06], [-3.51, 6.69, 41.78], [-6.1, 4.1, 40.5], [-3.95, 8.41, 39.44], [-3.52, 6.68, 37.16], [-3.95, 8.41, 34.89], [-6.09, 4.11, 33.84], [-3.5, 6.68, 32.61], [-3.96, 8.41, 31.3], [-6.09, 4.13, 30.41], [-8.65, 8.0, 46.36], [-7.39, 9.27, 44.13], [-9.11, 9.7, 43.06], [-8.68, 7.98, 41.78], [-7.39, 9.27, 40.5], [-9.11, 9.7, 39.44], [-8.69, 7.97, 37.16], [-9.11, 9.7, 34.89], [-7.39, 9.26, 33.81], [-8.66, 7.97, 32.5], [-9.12, 9.69, 31.29], [-7.48, 9.38, 30.04], [-5.64, 8.86, 46.36], [-8.25, 6.26, 44.13], [-9.97, 6.68, 43.06], [-5.67, 8.84, 41.78], [-8.25, 6.26, 40.5], [-9.98, 6.68, 39.44], [-5.67, 8.83, 37.16], [-9.98, 6.68, 34.89], [-8.26, 6.26, 33.81], [-5.68, 8.86, 32.51], [-9.97, 6.69, 31.1], [-8.13, 6.15, 30.05], [0.82, 2.4, 46.36], [2.09, 3.67, 44.13], [0.36, 4.1, 43.06], [0.8, 2.38, 41.78], [2.09, 3.67, 40.5], [0.36, 4.1, 39.44], [0.79, 2.37, 37.16], [0.36, 4.1, 34.89], [2.09, 3.68, 33.84], [0.79, 2.39, 32.61], [0.33, 4.1, 31.22], [2.12, 3.69, 30.42], [-7.79, 11.01, 46.36], [-10.4, 8.41, 44.13], [-0.5, 1.08, 43.06], [-7.82, 11.0, 41.78], [-10.4, 8.41, 40.5], [-0.5, 1.08, 39.44], [-7.82, 10.99, 37.16], [-0.5, 1.08, 34.89], [-10.39, 8.41, 33.83], [-7.8, 10.98, 32.58], [-0.5, 1.1, 31.36], [-10.47, 8.49, 30.31], [-1.33, 4.55, 46.36], [-0.06, 5.83, 44.13], [-1.79, 6.25, 43.06], [-1.36, 4.53, 41.78], [-0.06, 5.83, 40.5], [-1.79, 6.25, 39.44], [-1.36, 4.53, 37.16], [-1.79, 6.25, 34.89], [-0.07, 5.82, 33.81], [-1.36, 4.53, 32.5], [-1.79, 6.23, 31.2], [-0.05, 5.82, 30.05], [-2.19, 1.54, 46.36], [-0.93, 2.81, 44.13], [-2.65, 3.24, 43.06], [-2.22, 1.52, 41.78], [-0.93, 2.81, 40.5], [-2.65, 3.24, 39.44], [-2.22, 1.51, 37.16], [-2.65, 3.24, 34.89], [-0.93, 2.82, 33.83], [-2.24, 1.54, 32.56], [-2.65, 3.24, 31.1], [-0.83, 2.72, 30.2]], "largest_force_eV_per_A": 0.031}, "notes_on_the_results": {"warnings": ["The Fermi level has reached r²SCAN's own conduction band, whose carriers hold it back, so the barriers are less sure. The edges are read just behind the relaxed atoms.", "A negative barrier's size isn't reliable, since the edges were corrected after the charge had settled, and the k-mesh misses the band's extremum. It means that there is little or no barrier, and that the other is about the gap."]}, "run_times": ["structure search with the learned potential PET-MAD and D3 (228 atoms): 322 s on 16 vCPUs (AMD EPYC).", "r²SCAN+rVV10 potentials and edges of a bulk crystal in our DFT code (8 atoms): 14 s on 16 vCPUs (AMD EPYC).", "HSE06 band edges of a bulk crystal in our DFT code (8 atoms): 4 s on 16 vCPUs (AMD EPYC).", "r²SCAN+rVV10 relaxation of a slab in our DFT code, 5 runs (108 to 228 atoms): 63 to 2,000 s each on 16 vCPUs (AMD EPYC, Intel Xeon).", "r²SCAN+rVV10 single point of a slab in our DFT code, 2 runs (228 atoms): 263 to 338 s each on 60 vCPUs (Intel Xeon).", "r²SCAN+rVV10 single point of a slab in our DFT code, 3 runs (108 to 120 atoms): 98 to 120 s each on 16 vCPUs (AMD EPYC)."]}